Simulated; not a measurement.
{"material": "P4/nmm HfSiS(001) on Fd-3m Gd₂Ti₂O₇(100)", "family": "metals on semiconductors and insulators", "design": {"substrate": "Gd2Ti2O7", "film": "HfSiS", "fit": 1}, "method": "One abrupt interface between two stoichiometric slabs in vacuum, at 0 K, with the film strained to the substrate. Indices are on the axes of each space group's standard setting. Each crystal was relaxed beforehand in r²SCAN+rVV10 in VASP. The learned potential PET-MAD ranked its faces and endings, and with D3 chose the arrangement, and but for magnetic metals and some other magnets set the film's thinning and inner displacements and each slab's far face, which DFT holds as they are. r²SCAN+rVV10 in our DFT code (PAW, 480 eV, dipole correction) relaxed up to 6 Å on each side of the interface, and the same atoms of each slab alone, for up to three pairs of endings. The values are those of the pair with the highest work of separation less the cost of its two cuts, which is the potential's less what the bare slabs gain in DFT. Band edges are those of the unstrained bulk crystals in HSE06, plus any spin–orbit shift from r²SCAN in VASP, lined up by the atoms' potentials in each slab's middle, and followed to the interface along any field there.", "check_against_measurements": {"summary": "The barriers were compared with published measurements on 249 pairs, whatever face was measured and with a pair's two barriers related by its measured gap, and were 0.45 eV off for electrons and 0.53 for holes (root mean square), with the largest misses on wide gaps. Their differences between two substrates under one metal beat predicting none, though for electrons only narrowly without the gaps of over 5 eV, but those between two metals on one substrate didn't: they were 0.44 eV off against 0.38, though 70% of those measured at 0.2 eV or more had the right sign. The works were compared with those of 62 pairs, mostly from liquid drops on ceramics or glass and then raised by 28% (the median by which the solid metals' calculated surface energies exceed their liquids' measured surface tensions), and were 0.76 J/m² too high on average, most of all on nitrides, SiC and diamond, and their differences were worse than predicting none (1.04 against 0.54 J/m²). The dipole is unchecked. Where two metals' barriers were calculated to differ by 0.65 eV or more, the measured difference was typically a third of that, so a ranking of metals is the calculation's, and may not hold in real contacts. The 25 electron barriers that were calculated at 0.6 eV or less, with 1.5 eV or more for holes, were 0.5 eV too low on average. About a fifth of the library was added after this comparison: most of its magnets, ordered alloys and semimetals, every crystal of over 24 atoms, and those with Pr, Nd or a noble gas. Eleven electron barriers with those metals, seven of them Cr's, were then 0.77 eV off, or 0.43 without Cr on BN, which was 2.2 eV too low. Three more were stopped unfinished.", "properties": {"electron barrier": {"bar": "missed, with an error in a change of substrate of 0.63 eV, against a bar of 0.40 and 1.31 for predicting no change", "least_change_taken_as_resolved": "0.65 eV"}, "hole barrier": {"bar": "missed, with an error in a change of substrate of 0.80 eV, against a bar of 0.40 and 1.71 for predicting no change", "least_change_taken_as_resolved": "0.8 eV"}}, "failed": {"a barrier's change between two metals on one substrate": "an error of 0.44 eV, against a bar of 0.40 and 0.38 for predicting no change", "work of separation": "an error in a change of 1.04 J/m², against a bar of 0.45 and 0.54 for predicting no change"}}, "known_limit": "Against measurements of liquid metals on crystals with a gap, this method's works of separation did worse than predicting no change. They are those of ideal, clean faces, and can be many times the measured ones, above all on diamond, SiC and nitrides. Where our DFT code holds a lanthanide's 4f shell in the core, it uses pslibrary's PAW files with an added f projector. That projector was set by agreement with VASP, so a repeat in VASP isn't wholly independent.", "warnings": ["The 4f electrons of Gd are held in the core, as for a trivalent atom, by pslibrary's PAW files with an added f projector that was set by agreement with VASP.", "Nothing tests how far the two crystals would react in time, or whether this interface could be grown. Other faces, endings or oxygen contents can give very different values."], "caution": "Some of these results are doubtful; see the notes after them.", "substrate": {"formula": "Gd2Ti2O7", "space_group": "Fd-3m", "lattice_lengths_A": [10.132, 10.132, 10.132], "face": "(100)", "cells_in_the_ending": 1, "outer_planes_before_relaxing": "O₂, GdTi at 1.3 Å, O at 2.1 Å, O₃ at 2.5 Å (the cut goes through a plane of O₅, and leaves it partly filled, with O₂)", "on_the_relaxed_bare_face": "each element's outermost atom lies at a depth of 0.0 Å for O, 0.9 Å for Gd and 0.9 Å for Ti", "hse06_gap_eV": 4.49, "r2scan_rvv10_gap_without_spin_orbit_coupling_eV": 3.29, "spin_orbit_coupling_included": true, "bare_ionisation_energy_eV": 8.91, "bare_electron_affinity_eV": 4.42}, "film": {"formula": "HfSiS", "space_group": "P4/nmm", "lattice_lengths_A": [3.515, 3.515, 7.999], "face": "(001)", "cells_in_the_ending": 1, "outer_planes_before_relaxing": "S, Hf at 0.9 Å", "on_the_relaxed_bare_face": "each element's outermost atom lies at a depth of 0.0 Å for S, 1.0 Å for Hf and 3.1 Å for Si", "note": "The lattice lengths are the unstrained crystal's, and the bare levels the strained film's.", "bare_work_function_eV": 4.75}, "fit": "4 cells of HfSiS(001) on 1 of Gd₂Ti₂O₇(100), with [010] along [011], in 51.3 Å² and 136 atoms; the film is strained by +1.9% and +1.9% in the plane and −1.1% along its normal", "values": {"electron_barrier_eV": 0.5, "hole_barrier_eV": 3.99, "work_of_separation_J_per_m2": 1.19, "shortest_distance_across_A": 2.13, "interface_dipole_eV": -0.17}, "standard_errors": {"electron_barrier_eV": 0.2, "hole_barrier_eV": 0.2, "interface_dipole_eV": 0.2}, "definitions": {"electron_barrier_eV": "The substrate's conduction edge less the Fermi level.", "hole_barrier_eV": "The Fermi level less the substrate's valence edge.", "work_of_separation_J_per_m2": "The energy to part the interface into two relaxed slabs, with the film still strained.", "shortest_distance_across_A": "The shortest distance between an atom of the substrate and one of the film.", "interface_dipole_eV": "How far joining raises the film's levels against the substrate's, from where a common vacuum level puts them.", "standard_errors": "Rough allowances for tied endings, a field in a slab, charge in r²SCAN's bands or a semimetal's gap on the k-mesh. They aren't statistical, and leave out the method's own error."}, "search": ["the learned potential PET-MAD, with D3's dispersion, relaxed 32 placings of 2 pairs of endings, and has a work of separation of 1.51 J/m² for this one", "Gd₂Ti₂O₇ ends, before relaxing and in one cell of its face, in O₂, GdTi at 1.3 Å, O at 2.1 Å, O₃ at 2.5 Å (the cut goes through a plane of O₅, and leaves it partly filled, with O₂)", "HfSiS ends, before relaxing and in one cell of its face, in S, Hf at 0.9 Å", "the potential has no spin, and was given Y in place of Gd"], "other_endings": ["in the same DFT with Gd₂Ti₂O₇ ending in O, GdTi at 1.3 Å, O at 2.1 Å, O₄ at 2.5 Å (the cut goes through a plane of O₅, and leaves it partly filled, with O), which ranks 0.10 J/m² behind: electron barrier 1.53 eV, hole barrier 2.96 eV, dipole +0.62 eV and work of separation 0.94 J/m², with a bare ionisation energy of 7.10 eV for Gd₂Ti₂O₇ and Hf–O nearest across (its joined cell's furthest atom, of O, moved 0.79 Å)"], "bonding": "shortest distance across 2.13 Å (Hf–O, the film's atom first); contacts within 1.17 times their covalent radii and 0.7 Å of both atoms' shortest: Hf–O 3.9 per nm² at 2.13 Å, S–Gd 3.9 per nm² at 2.77–3.33 Å, S–Ti 3.9 per nm² at 2.85–3.07 Å", "structure": {"cell_A": [[7.165, 0.0, 0.0], [0.0, 7.165, 0.0], [0.0, 0.0, 50.4]], "symbols": "O O Gd Ti O O O O O Gd Gd Ti Ti O O O O O O O Gd Gd Ti Ti O O O O O O O Gd Gd Ti Ti O O O O O O O Gd Gd Ti Ti O O O O O O O Gd Gd Ti Ti O O O O O O O Gd Gd Ti Ti O O O O O O O Gd Gd Ti Ti O O O O O Gd Ti O O S Hf Si Si Hf S S Hf Si Si Hf S S Hf Si Si Hf S S Hf Si Si Hf S S Hf Si Si Hf S S Hf Si Si Hf S S Hf Si Si Hf S S Hf Si Si Hf S", "substrate_atoms": 88, "positions_from_the_learned_potential_A": [[5.03, 2.01, 6.52], [5.03, 5.14, 6.52], [5.48, 7.16, 7.44], [4.95, 3.58, 7.43], [3.42, 3.58, 8.55], [3.85, 7.16, 8.77], [5.86, 4.88, 8.84], [5.86, 2.29, 8.84], [7.14, 7.16, 9.27], [3.68, 1.8, 9.93], [3.68, 5.37, 9.93], [6.97, 5.42, 10.12], [6.97, 1.73, 10.11], [0.04, 3.58, 10.89], [3.62, 3.58, 11.3], [1.58, 5.69, 11.05], [5.63, 1.47, 11.3], [1.58, 1.48, 11.05], [5.63, 5.7, 11.3], [3.61, 7.16, 11.81], [1.78, 3.58, 12.42], [5.35, 3.58, 12.54], [5.39, 0.0, 12.64], [1.89, 0.0, 12.4], [0.0, 0.0, 13.29], [-0.0, 3.58, 13.76], [2.12, 1.46, 13.76], [5.04, 5.7, 13.76], [2.12, 5.7, 13.76], [5.04, 1.46, 13.76], [3.58, 3.58, 14.23], [-0.0, 5.37, 15.03], [-0.0, 1.79, 15.03], [3.58, 1.79, 15.03], [3.58, 5.37, 15.03], [3.58, -0.0, 15.82], [0.0, 0.0, 16.29], [5.04, 2.12, 16.29], [2.12, 5.04, 16.29], [5.04, 5.04, 16.29], [2.12, 2.12, 16.29], [-0.0, 3.58, 16.76], [5.37, -0.0, 17.56], [1.79, -0.0, 17.56], [1.79, 3.58, 17.56], [5.37, 3.58, 17.56], [3.58, 3.58, 18.36], [3.58, -0.0, 18.82], [5.7, 5.04, 18.82], [1.46, 2.12, 18.82], [5.7, 2.12, 18.82], [1.46, 5.04, 18.82], [0.0, 0.0, 19.29], [3.58, 1.79, 20.09], [3.58, 5.37, 20.09], [-0.0, 5.37, 20.09], [-0.0, 1.79, 20.09], [-0.0, 3.58, 20.89], [3.58, 3.58, 21.36], [1.46, 5.7, 21.36], [5.7, 1.46, 21.36], [1.46, 1.46, 21.36], [5.7, 5.7, 21.36], [3.58, 7.16, 21.83], [1.75, 3.59, 22.53], [5.38, 3.59, 22.63], [5.46, 0.01, 22.61], [1.79, 0.0, 22.47], [0.01, 7.16, 23.31], [0.03, 3.58, 23.81], [2.01, 1.49, 23.86], [5.19, 5.64, 24.05], [2.01, 5.67, 23.87], [5.19, 1.52, 24.06], [3.6, 3.58, 24.16], [0.05, 5.41, 25.08], [0.07, 1.76, 25.09], [3.46, 1.77, 24.93], [3.46, 5.4, 24.94], [3.61, 0.0, 25.68], [0.39, 7.16, 26.27], [2.65, 4.89, 26.46], [2.6, 2.26, 26.43], [0.16, 3.59, 26.53], [2.16, 0.01, 27.47], [1.61, 3.59, 27.63], [1.5, 1.95, 28.62], [1.49, 5.23, 28.62], [1.53, 1.8, 43.88], [3.32, 3.59, 42.93], [1.53, 3.59, 40.82], [3.32, 1.8, 40.83], [1.53, 1.8, 38.71], [3.32, 3.59, 37.84], [1.53, 1.8, 35.93], [3.32, 3.59, 35.07], [1.52, 3.59, 32.92], [3.3, 1.8, 32.94], [1.5, 1.82, 30.7], [3.48, 3.59, 29.91], [5.11, 1.8, 43.88], [6.9, 3.59, 42.93], [5.11, 3.59, 40.82], [6.9, 1.8, 40.83], [5.11, 1.8, 38.71], [6.9, 3.59, 37.84], [5.11, 1.8, 35.93], [6.9, 3.59, 35.07], [5.11, 3.59, 32.98], [6.91, 1.8, 32.96], [5.13, 1.8, 30.88], [6.75, 3.59, 29.94], [1.53, 5.38, 43.88], [3.32, 0.01, 42.93], [1.53, 0.01, 40.82], [3.32, 5.38, 40.83], [1.53, 5.38, 38.71], [3.32, 0.0, 37.84], [1.53, 5.38, 35.93], [3.32, 0.01, 35.07], [1.53, 0.01, 32.92], [3.3, 5.38, 32.94], [1.5, 5.35, 30.7], [3.45, 0.01, 29.92], [5.11, 5.38, 43.88], [6.9, 0.01, 42.93], [5.11, 0.01, 40.82], [6.9, 5.38, 40.83], [5.11, 5.38, 38.71], [6.9, 0.0, 37.84], [5.11, 5.38, 35.93], [6.9, 0.01, 35.07], [5.11, 0.01, 32.97], [6.91, 5.38, 32.96], [5.13, 5.38, 30.88], [6.8, 0.01, 29.9]], "relaxed_positions_A": [[5.03, 2.01, 6.52], [5.03, 5.14, 6.52], [5.48, 7.16, 7.44], [4.95, 3.58, 7.43], [3.42, 3.58, 8.55], [3.85, 7.16, 8.77], [5.86, 4.88, 8.84], [5.86, 2.29, 8.84], [7.14, 7.16, 9.27], [3.68, 1.8, 9.93], [3.68, 5.37, 9.93], [6.97, 5.42, 10.12], [6.97, 1.73, 10.11], [0.04, 3.58, 10.89], [3.62, 3.58, 11.3], [1.58, 5.69, 11.05], [5.63, 1.47, 11.3], [1.58, 1.48, 11.05], [5.63, 5.7, 11.3], [3.61, 7.16, 11.81], [1.78, 3.58, 12.42], [5.35, 3.58, 12.54], [5.39, 0.0, 12.64], [1.89, 0.0, 12.4], [0.0, 0.0, 13.29], [0.0, 3.58, 13.76], [2.12, 1.46, 13.76], [5.04, 5.7, 13.76], [2.12, 5.7, 13.76], [5.04, 1.46, 13.76], [3.58, 3.58, 14.23], [0.0, 5.37, 15.03], [0.0, 1.79, 15.03], [3.58, 1.79, 15.03], [3.58, 5.37, 15.03], [3.58, 0.0, 15.82], [0.0, 0.0, 16.29], [5.04, 2.12, 16.29], [2.12, 5.04, 16.29], [5.04, 5.04, 16.29], [2.12, 2.12, 16.29], [0.0, 3.58, 16.76], [5.37, 0.0, 17.56], [1.79, 0.0, 17.56], [1.79, 3.58, 17.56], [5.37, 3.58, 17.56], [3.58, 3.58, 18.36], [3.58, 0.0, 18.82], [5.7, 5.04, 18.82], [1.46, 2.12, 18.82], [5.7, 2.12, 18.82], [1.46, 5.04, 18.82], [0.0, 0.0, 19.29], [3.58, 1.79, 20.09], [3.58, 5.37, 20.09], [0.0, 5.37, 20.09], [0.0, 1.79, 20.09], [0.0, 3.58, 20.89], [3.58, 3.58, 21.36], [1.46, 5.7, 21.36], [5.7, 1.46, 21.36], [1.46, 1.46, 21.36], [5.7, 5.7, 21.36], [3.58, 7.16, 21.83], [1.74, 3.58, 22.56], [5.37, 3.58, 22.69], [5.44, -0.0, 22.69], [1.79, 0.0, 22.49], [0.02, 7.16, 23.32], [0.04, 3.58, 23.86], [2.05, 1.47, 23.85], [5.14, 5.67, 24.05], [2.05, 5.69, 23.85], [5.14, 1.49, 24.05], [3.61, 3.58, 24.27], [0.09, 5.39, 25.21], [0.09, 1.78, 25.21], [3.4, 1.76, 25.01], [3.4, 5.41, 25.01], [3.58, 0.0, 25.79], [0.27, 7.17, 26.39], [2.3, 4.91, 26.36], [2.31, 2.26, 26.36], [-0.06, 3.58, 26.64], [2.07, 0.0, 27.63], [1.41, 3.58, 27.77], [1.53, 1.96, 28.69], [1.53, 5.21, 28.69], [1.59, 1.8, 44.0], [3.38, 3.59, 43.05], [1.59, 3.59, 40.94], [3.38, 1.8, 40.94], [1.59, 1.79, 38.83], [3.38, 3.58, 37.96], [1.59, 1.79, 36.05], [3.38, 3.59, 35.18], [1.59, 3.59, 33.01], [3.37, 1.8, 33.04], [1.57, 1.83, 30.82], [3.54, 3.59, 29.98], [5.18, 1.8, 44.0], [6.97, 3.59, 43.05], [5.17, 3.59, 40.94], [6.96, 1.8, 40.94], [5.18, 1.79, 38.83], [6.97, 3.58, 37.96], [5.18, 1.79, 36.05], [6.97, 3.59, 35.18], [5.18, 3.59, 33.07], [6.98, 1.79, 33.04], [5.19, 1.8, 30.96], [6.83, 3.59, 30.02], [1.59, 5.38, 44.0], [3.38, 0.0, 43.05], [1.59, 0.0, 40.94], [3.38, 5.38, 40.94], [1.59, 5.38, 38.83], [3.38, 0.0, 37.96], [1.59, 5.38, 36.05], [3.38, 0.0, 35.18], [1.59, 0.0, 33.01], [3.37, 5.38, 33.04], [1.57, 5.34, 30.82], [3.51, 0.0, 30.0], [5.18, 5.38, 44.0], [6.97, 0.0, 43.05], [5.17, 0.0, 40.94], [6.96, 5.38, 40.94], [5.18, 5.38, 38.83], [6.97, 0.0, 37.96], [5.18, 5.38, 36.05], [6.97, 0.0, 35.18], [5.18, 0.0, 33.06], [6.98, 5.38, 33.04], [5.19, 5.37, 30.96], [6.87, 0.0, 29.97]], "largest_force_eV_per_A": 0.031}, "notes_on_the_results": {"warnings": ["Gd₂Ti₂O₇'s bare levels, and so the dipole, are those of its partly filled plane, and may be far from a real surface's. So may the line-up, where the crystals hardly bond.", "The Fermi level has reached r²SCAN's own conduction band, whose carriers hold it back, so the barriers are less sure. The edges are read just behind the relaxed atoms.", "HfSiS has few states at its Fermi level, which its faces, strain or doping can therefore move, and it's calculated without spin–orbit coupling."]}, "run_times": ["structure search with the learned potential PET-MAD and D3 (136 atoms): 297 s on 16 vCPUs (Intel Xeon).", "r²SCAN+rVV10 potentials and edges of a bulk crystal in our DFT code (22 atoms): 9 s on 16 vCPUs (AMD EPYC).", "HSE06 band edges of a bulk crystal in our DFT code (22 atoms): 91 s on 60 vCPUs (AMD EPYC).", "r²SCAN+rVV10 relaxation of a slab in our DFT code, 4 runs (88 to 136 atoms): 181 to 1,548 s each on 16 vCPUs (AMD EPYC).", "r²SCAN+rVV10 single point of a slab in our DFT code, 2 runs (136 atoms): 3,521 to 4,129 s each on 60 vCPUs (Intel Xeon).", "r²SCAN+rVV10 single point of a slab in our DFT code, 2 runs (88 atoms): 1,285 to 2,163 s each on 16 vCPUs (AMD EPYC, Intel Xeon).", "r²SCAN+rVV10 relaxation of a slab in our DFT code (48 atoms): 33 s on 16 vCPUs (Intel Xeon).", "r²SCAN+rVV10 single point of a slab in our DFT code (48 atoms): 155 s on 16 vCPUs (Intel Xeon)."]}